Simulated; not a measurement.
{"series": "Pairs of Ca on a site of Y with a defect on a site of O in bixbyite Y2O3, at the charge 0", "what_changes": "the partner", "about": "These values are gathered from the members' own records, and the series may have further members that aren't given here. A pair of members is compared in the methods that have both. The methods disagree on it if two put it in opposite orders, each by more than any stated margin, and it's otherwise too close to tell if one is within that margin. Signs are counted likewise. A percentage is null where the mean size is within the margin. Agreement between methods doesn't show that they're right.", "quantities": [{"quantity": "the relaxation volume, in Å³", "methods_and_checks": ["Plane-wave PAW DFT, from supercells' stresses, with each method on its own lattice. Against measurements, and as a share of their mean size, HSE06 missed the volumes of 12 dopants in Si, Ge, GaAs and diamond by 20% on average, the pressure shifts of 16 levels in Si, Ge, GaAs and InP by 19%, and the traceless dipoles of 6 defects in Si and diamond by 26%, with every clear sign right. Most of those levels' shifts are largely the band's own. No other host was checked, and so no oxide or nitride."], "members": [{"member": "F on a site of O", "HSE06": 2.7, "DD-r²SCAN": 2.3, "r²SCAN": 2.3, "HSEsol": 2.3}, {"member": "a vacancy of O", "HSE06": 2.6, "DD-r²SCAN": 2.4, "r²SCAN": 2.3}], "agreement": {"margin": 0.7, "all methods": {"on_each_member's_sign": {"agree": 2, "disagree": 0}, "on_each_pair's_order": {"agree": 0, "disagree": 0, "too_close_to_tell": 1}}, "DD-r²SCAN against HSE06": {"on_each_member's_sign": {"agree": 2, "disagree": 0}, "on_each_pair's_order": {"agree": 0, "disagree": 0, "too_close_to_tell": 1}, "mean_difference": -0.3, "mean_absolute_difference_as_percent_of_the_mean_size": 11.3, "mean_absolute_difference_in_changes_between_members_as_percent_of_their_mean_size": null}, "r²SCAN against HSE06": {"on_each_member's_sign": {"agree": 2, "disagree": 0}, "on_each_pair's_order": {"agree": 0, "disagree": 0, "too_close_to_tell": 1}, "mean_difference": -0.35, "mean_absolute_difference_as_percent_of_the_mean_size": 13.2, "mean_absolute_difference_in_changes_between_members_as_percent_of_their_mean_size": null}}}]}